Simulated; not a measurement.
{"material": "R-3m Bi₃Se₄(0001) on R-3c Ga₂O₃(0001)", "family": "metals on semiconductors and insulators", "design": {"substrate": "Ga2O3 R-3c", "film": "Bi3Se4", "fit": 1}, "method": "One abrupt interface between two stoichiometric slabs in vacuum, at 0 K, with the film strained to the substrate. Indices are on the axes of each space group's standard setting. Each crystal was relaxed beforehand in r²SCAN+rVV10 in VASP. The learned potential PET-MAD ranked its faces and endings, and with D3 chose the arrangement, and but for magnetic metals and some other magnets set the film's thinning and inner displacements and each slab's far face, which DFT holds as they are. r²SCAN+rVV10 in our DFT code (PAW, 480 eV, dipole correction) relaxed up to 6 Å on each side of the interface, and the same atoms of each slab alone, for up to three pairs of endings. The values are those of the pair with the highest work of separation less the cost of its two cuts, which is the potential's less what the bare slabs gain in DFT. Band edges are those of the unstrained bulk crystals in HSE06, plus any spin–orbit shift from r²SCAN in VASP, lined up by the atoms' potentials in each slab's middle, and followed to the interface along any field there.", "check_against_measurements": {"summary": "The barriers were compared with published measurements on 249 pairs, whatever face was measured and with a pair's two barriers related by its measured gap, and were 0.45 eV off for electrons and 0.53 for holes (root mean square), with the largest misses on wide gaps. Their differences between two substrates under one metal beat predicting none, though for electrons only narrowly without the gaps of over 5 eV, but those between two metals on one substrate didn't: they were 0.44 eV off against 0.38, though 70% of those measured at 0.2 eV or more had the right sign. The works were compared with those of 62 pairs, mostly from liquid drops on ceramics or glass and then raised by 28% (the median by which the solid metals' calculated surface energies exceed their liquids' measured surface tensions), and were 0.76 J/m² too high on average, most of all on nitrides, SiC and diamond, and their differences were worse than predicting none (1.04 against 0.54 J/m²). The dipole is unchecked. Where two metals' barriers were calculated to differ by 0.65 eV or more, the measured difference was typically a third of that, so a ranking of metals is the calculation's, and may not hold in real contacts. The 25 electron barriers that were calculated at 0.6 eV or less, with 1.5 eV or more for holes, were 0.5 eV too low on average. About a fifth of the library was added after this comparison: most of its magnets, ordered alloys and semimetals, every crystal of over 24 atoms, and those with Pr, Nd or a noble gas. Eleven electron barriers with those metals, seven of them Cr's, were then 0.77 eV off, or 0.43 without Cr on BN, which was 2.2 eV too low. Three more were stopped unfinished.", "properties": {"electron barrier": {"bar": "missed, with an error in a change of substrate of 0.63 eV, against a bar of 0.40 and 1.31 for predicting no change", "least_change_taken_as_resolved": "0.65 eV"}, "hole barrier": {"bar": "missed, with an error in a change of substrate of 0.80 eV, against a bar of 0.40 and 1.71 for predicting no change", "least_change_taken_as_resolved": "0.8 eV"}}, "failed": {"a barrier's change between two metals on one substrate": "an error of 0.44 eV, against a bar of 0.40 and 0.38 for predicting no change", "work of separation": "an error in a change of 1.04 J/m², against a bar of 0.45 and 0.54 for predicting no change"}}, "known_limit": "Against measurements of liquid metals on crystals with a gap, this method's works of separation did worse than predicting no change. They are those of ideal, clean faces, and can be many times the measured ones, above all on diamond, SiC and nitrides. Our DFT code often warns that a k-mesh, which is shifted off Γ, lacks the crystal's symmetry. For 107 bulk crystals with that warning, the HSE06 gaps were within 0.1 eV of VASP's. Its effect on the slabs is untested.", "warnings": ["Nothing tests how far the two crystals would react in time, or whether this interface could be grown. Other faces, endings or oxygen contents can give very different values."], "substrate": {"formula": "Ga2O3", "space_group": "R-3c", "lattice_lengths_A": [4.985, 4.985, 13.421], "face": "(0001)", "cells_in_the_ending": 1, "outer_planes_before_relaxing": "Ga, O₃ at 0.8 Å, Ga at 1.6 Å, Ga at 2.2 Å", "on_the_relaxed_bare_face": "each element's outermost atom lies at a depth of 0.0 Å for Ga and 0.1 Å for O", "hse06_gap_eV": 4.63, "r2scan_rvv10_gap_without_spin_orbit_coupling_eV": 3.53, "spin_orbit_coupling_included": true, "bare_ionisation_energy_eV": 7.95, "bare_electron_affinity_eV": 3.31}, "film": {"formula": "Bi3Se4", "space_group": "R-3m", "lattice_lengths_A": [4.327, 4.327, 37.874], "face": "(0001)", "cells_in_the_ending": 1, "outer_planes_before_relaxing": "Se, Bi at 1.4 Å", "on_the_relaxed_bare_face": "each element's outermost atom lies at a depth of 0.0 Å for Se and 1.4 Å for Bi", "note": "The lattice lengths are the unstrained crystal's, and the bare levels the strained film's.", "bare_work_function_eV": 4.7}, "fit": "4 cells of Bi₃Se₄(0001) on 3 of Ga₂O₃(0001), with [2-1-10] along [10-10], in 64.6 Å² and 148 atoms; the film is strained by −0.2% and −0.2% in the plane and +0.4% along its normal", "values": {"electron_barrier_eV": 2.03, "hole_barrier_eV": 2.6, "work_of_separation_J_per_m2": 0.4, "shortest_distance_across_A": 2.59, "interface_dipole_eV": -0.65}, "standard_errors": {}, "definitions": {"electron_barrier_eV": "The substrate's conduction edge less the Fermi level.", "hole_barrier_eV": "The Fermi level less the substrate's valence edge.", "work_of_separation_J_per_m2": "The energy to part the interface into two relaxed slabs, with the film still strained.", "shortest_distance_across_A": "The shortest distance between an atom of the substrate and one of the film.", "interface_dipole_eV": "How far joining raises the film's levels against the substrate's, from where a common vacuum level puts them."}, "search": ["the learned potential PET-MAD, with D3's dispersion, relaxed 32 placings, and has a work of separation of 0.36 J/m² for this one", "Ga₂O₃ ends, before relaxing and in one cell of its face, in Ga, O₃ at 0.8 Å, Ga at 1.6 Å, Ga at 2.2 Å", "Bi₃Se₄ ends, before relaxing and in one cell of its face, in Se, Bi at 1.4 Å"], "other_endings": [], "bonding": "shortest distance across 2.59 Å (Se–Ga, the film's atom first); contacts within 1.17 times their covalent radii and 0.7 Å of both atoms' shortest: Se–Ga 1.5 per nm² at 2.59 Å", "structure": {"cell_A": [[0.0, 8.635, 0.0], [-7.478, -4.318, 0.0], [0.0, 0.0, 43.2]], "symbols": "Ga O O O Ga Ga O O O Ga Ga O O O Ga Ga O O O Ga Ga O O O Ga Ga O O O Ga Ga O O O Ga Ga O O O Ga Ga O O O Ga Ga O O O Ga Ga O O O Ga Ga O O O Ga Ga O O O Ga Ga O O O Ga Ga O O O Ga Ga O O O Ga Ga O O O Ga Ga O O O Ga Ga O O O Ga Ga O O O Ga Ga O O O Ga Ga O O O Ga Ga O O O Ga Ga O O O Ga Se Bi Se Bi Se Bi Se Se Bi Se Bi Se Bi Se Se Bi Se Bi Se Bi Se Se Bi Se Bi Se Bi Se", "substrate_atoms": 120, "positions_from_the_learned_potential_A": [[-4.99, 2.88, 7.23], [-3.22, 2.94, 7.37], [-5.92, 4.38, 7.37], [-0.83, 1.32, 7.37], [-2.49, 1.44, 8.26], [-2.49, 4.32, 8.61], [-1.73, 2.78, 9.61], [-4.03, 1.43, 9.61], [-1.72, 0.11, 9.61], [-4.99, 2.88, 10.46], [-2.49, 1.44, 11.02], [-5.74, 1.57, 11.86], [-3.47, 2.88, 11.86], [-5.74, 4.19, 11.86], [-2.49, 4.32, 12.68], [-4.99, 2.88, 13.27], [-4.23, 1.31, 14.09], [-4.01, 4.32, 14.09], [-1.74, 3.01, 14.09], [-2.49, 1.44, 14.92], [-2.49, 4.32, 15.51], [-3.25, 0.13, 16.33], [-0.98, 1.44, 16.33], [-3.25, 2.75, 16.33], [-4.99, 2.88, 17.15], [-2.49, 1.44, 17.74], [-4.22, 4.19, 18.56], [-6.5, 2.88, 18.57], [-4.23, 1.56, 18.57], [-2.49, 4.31, 19.39], [-4.98, 2.88, 19.97], [-3.25, 2.98, 20.81], [-5.94, 4.33, 20.81], [-0.77, 1.35, 20.84], [-2.5, 1.45, 21.81], [-2.51, 4.31, 22.16], [-1.78, 2.82, 23.09], [-4.05, 1.38, 23.06], [-1.66, 0.13, 23.04], [-4.98, 2.88, 23.39], [-0.0, 2.88, 7.23], [-5.71, -1.38, 7.37], [-0.94, 4.38, 7.37], [-3.32, 5.63, 7.37], [-4.99, 5.76, 8.26], [-4.99, 0.0, 8.61], [-4.22, -1.54, 9.61], [-6.53, -2.88, 9.61], [-4.21, 4.42, 9.61], [-0.0, 2.88, 10.46], [-4.99, -2.88, 11.02], [-0.76, 1.57, 11.86], [-5.97, -1.44, 11.86], [-0.76, 4.19, 11.86], [-4.99, -0.0, 12.68], [-0.0, 2.88, 13.27], [-6.72, -3.01, 14.09], [-6.5, -0.0, 14.09], [-4.23, -1.31, 14.09], [-4.99, 5.76, 14.92], [-4.99, -0.0, 15.51], [-5.74, 4.45, 16.33], [-3.47, 5.76, 16.33], [-5.74, -1.57, 16.33], [-0.0, 2.88, 17.15], [-4.99, 5.76, 17.74], [-6.72, -0.13, 18.56], [-1.51, 2.88, 18.56], [-6.73, -2.75, 18.56], [-4.99, 0.0, 19.39], [-7.48, -1.44, 19.95], [-5.76, -1.34, 20.83], [-0.94, 4.31, 20.84], [-3.26, 5.66, 20.82], [-4.99, 5.75, 21.81], [-4.99, 0.02, 22.16], [-4.26, -1.5, 23.04], [-6.54, -2.94, 23.09], [-4.16, 4.44, 23.05], [-0.0, 2.88, 23.12], [-2.49, 7.2, 7.23], [-0.73, 7.26, 7.37], [-3.43, 0.06, 7.37], [-5.82, 1.32, 7.37], [-0.0, 5.76, 8.26], [-0.0, 0.0, 8.61], [-6.71, 2.78, 9.61], [-1.54, 5.75, 9.61], [-6.7, 0.11, 9.61], [-2.49, -1.44, 10.46], [-0.0, 5.76, 11.02], [-3.25, 5.89, 11.86], [-0.98, 7.2, 11.86], [-3.25, -0.13, 11.86], [-0.0, 8.64, 12.68], [-2.49, 7.2, 13.27], [-1.74, 5.63, 14.09], [-1.51, -0.0, 14.09], [-6.72, 3.01, 14.09], [-0.0, 5.76, 14.92], [-0.0, 8.64, 15.51], [-0.76, 4.45, 16.33], [-5.97, 1.44, 16.33], [-0.76, 7.07, 16.33], [-2.49, 7.2, 17.15], [-0.0, 5.76, 17.74], [-1.73, -0.13, 18.57], [-4.01, -1.43, 18.57], [-1.74, 5.88, 18.57], [-7.47, 4.32, 19.39], [-2.49, -1.44, 19.94], [-0.78, 7.29, 20.83], [-3.43, -0.0, 20.83], [-5.76, 1.32, 20.81], [-7.46, 1.44, 21.81], [-7.46, 4.31, 22.16], [-6.75, 2.82, 23.06], [-1.56, 5.69, 23.04], [-6.64, 0.13, 23.09], [-2.49, -1.44, 23.03], [-4.96, -1.42, 35.97], [-6.2, -3.57, 34.57], [-3.71, 5.05, 32.58], [-4.95, 2.89, 30.94], [-6.18, 5.02, 29.33], [-3.66, 5.12, 27.3], [-4.95, 2.9, 26.01], [-1.22, 5.06, 35.97], [-2.46, 2.9, 34.57], [-7.44, -1.42, 32.58], [-1.21, 0.74, 30.94], [-2.5, 2.9, 29.33], [-7.44, -1.41, 27.45], [-1.17, 0.82, 25.94], [-4.96, 2.9, 35.97], [-6.2, 0.74, 34.57], [-3.71, 0.74, 32.58], [-4.95, -1.42, 30.94], [-6.18, 0.77, 29.33], [-3.67, 0.68, 27.3], [-5.03, -1.42, 25.94], [-1.22, 0.74, 35.97], [-2.46, -1.42, 34.57], [-7.44, 2.9, 32.58], [-1.21, 5.05, 30.94], [-2.46, 7.21, 29.27], [-0.03, 7.23, 27.3], [-1.16, 4.99, 25.94]], "relaxed_positions_A": [[-4.99, 2.88, 7.23], [-3.22, 2.94, 7.37], [-5.92, 4.38, 7.37], [-0.83, 1.32, 7.37], [-2.49, 1.44, 8.26], [-2.49, 4.32, 8.61], [-1.73, 2.78, 9.61], [-4.03, 1.43, 9.61], [-1.72, 0.11, 9.61], [-4.99, 2.88, 10.46], [-2.49, 1.44, 11.02], [-5.74, 1.57, 11.86], [-3.47, 2.88, 11.86], [-5.74, 4.19, 11.86], [-2.49, 4.32, 12.68], [-4.99, 2.88, 13.27], [-4.23, 1.31, 14.09], [-4.01, 4.32, 14.09], [-1.74, 3.01, 14.09], [-2.49, 1.44, 14.92], [-2.49, 4.32, 15.51], [-3.25, 0.13, 16.33], [-0.98, 1.44, 16.33], [-3.25, 2.75, 16.33], [-4.99, 2.88, 17.15], [-2.49, 1.44, 17.74], [-4.22, 4.19, 18.56], [-6.5, 2.88, 18.56], [-4.23, 1.56, 18.56], [-2.49, 4.31, 19.39], [-4.99, 2.88, 19.97], [-3.25, 2.98, 20.8], [-5.95, 4.33, 20.8], [-0.77, 1.34, 20.82], [-2.5, 1.45, 21.8], [-2.51, 4.3, 22.16], [-1.77, 2.82, 23.07], [-4.05, 1.39, 23.04], [-1.66, 0.12, 23.02], [-4.99, 2.87, 23.44], [-0.0, 2.88, 7.23], [-5.71, -1.38, 7.37], [-0.94, 4.38, 7.37], [-3.32, 5.63, 7.37], [-4.99, 5.76, 8.26], [-4.99, 0.0, 8.61], [-4.22, -1.54, 9.61], [-6.53, -2.88, 9.61], [-4.21, 4.42, 9.61], [-0.0, 2.88, 10.46], [-4.99, -2.88, 11.02], [-0.76, 1.57, 11.86], [-5.97, -1.44, 11.86], [-0.76, 4.19, 11.86], [-4.99, 0.0, 12.68], [0.0, 2.88, 13.27], [-6.72, -3.01, 14.09], [-6.5, 0.0, 14.09], [-4.23, -1.31, 14.09], [-4.99, 5.76, 14.92], [-4.99, 0.0, 15.51], [-5.74, 4.45, 16.33], [-3.47, 5.76, 16.33], [-5.74, -1.57, 16.33], [0.0, 2.88, 17.15], [-4.99, 5.76, 17.74], [-6.72, -0.13, 18.56], [-1.51, 2.89, 18.56], [-6.73, -2.75, 18.56], [-4.99, 0.0, 19.39], [-7.48, -1.44, 19.94], [-5.76, -1.34, 20.82], [-0.94, 4.31, 20.82], [-3.27, 5.66, 20.81], [-4.99, 5.74, 21.81], [-4.99, 0.02, 22.15], [-4.26, -1.5, 23.02], [-6.54, -2.95, 23.07], [-4.17, 4.43, 23.04], [0.0, 2.88, 23.11], [-2.49, 7.2, 7.23], [-0.73, 7.26, 7.37], [-3.43, 0.06, 7.37], [-5.82, 1.32, 7.37], [-0.0, 5.76, 8.26], [-0.0, 0.0, 8.61], [-6.71, 2.78, 9.61], [-1.54, 5.75, 9.61], [-6.7, 0.11, 9.61], [-2.49, -1.44, 10.46], [-0.0, 5.76, 11.02], [-3.25, 5.89, 11.86], [-0.98, 7.2, 11.86], [-3.25, -0.13, 11.86], [0.0, 8.64, 12.68], [-2.49, 7.2, 13.27], [-1.74, 5.63, 14.09], [-1.51, 0.0, 14.09], [-6.72, 3.01, 14.09], [0.0, 5.76, 14.92], [0.0, 8.64, 15.51], [-0.76, 4.45, 16.33], [-5.97, 1.44, 16.33], [-0.76, 7.07, 16.33], [-2.49, 7.2, 17.15], [0.0, 5.76, 17.74], [-1.73, -0.13, 18.56], [-4.01, -1.43, 18.56], [-1.74, 5.88, 18.56], [-7.47, 4.32, 19.39], [-2.49, -1.44, 19.93], [-0.77, 7.29, 20.81], [-3.44, 0.0, 20.81], [-5.76, 1.32, 20.79], [-7.46, 1.44, 21.8], [-7.46, 4.31, 22.15], [-6.74, 2.81, 23.04], [-1.56, 5.69, 23.02], [-6.64, 0.13, 23.07], [-2.49, -1.44, 23.04], [-4.92, -1.36, 35.98], [-6.17, -3.52, 34.58], [-3.67, 5.11, 32.6], [-4.92, 2.95, 30.96], [-6.2, 5.03, 29.35], [-3.63, 5.17, 27.37], [-4.97, 2.87, 26.03], [-1.19, 5.11, 35.98], [-2.43, 2.96, 34.58], [-7.41, -1.37, 32.6], [-1.18, 0.79, 30.96], [-2.47, 2.89, 29.35], [-7.4, -1.34, 27.46], [-1.21, 0.74, 25.99], [-4.92, 2.95, 35.98], [-6.17, 0.8, 34.58], [-3.67, 0.79, 32.6], [-4.92, -1.37, 30.96], [-6.19, 0.74, 29.36], [-3.63, 0.75, 27.36], [-4.98, -1.42, 26.0], [-1.19, 0.8, 35.98], [-2.43, -1.36, 34.58], [-7.41, 2.95, 32.6], [-1.18, 5.11, 30.96], [-2.47, 7.2, 29.3], [0.01, 7.29, 27.37], [-1.2, 5.02, 26.0]], "largest_force_eV_per_A": 0.027}, "run_times": ["structure search with the learned potential PET-MAD and D3 (148 atoms): 430 s on 16 vCPUs (AMD EPYC).", "r²SCAN+rVV10 potentials and edges of a bulk crystal in our DFT code (10 atoms): 5 s on 16 vCPUs (AMD EPYC).", "HSE06 band edges of a bulk crystal in our DFT code (10 atoms): 7 s on 16 vCPUs (AMD EPYC).", "r²SCAN+rVV10 relaxation of a slab in our DFT code, 3 runs (28 to 148 atoms): 45 to 232 s each on 16 vCPUs (AMD EPYC, Intel Xeon).", "r²SCAN+rVV10 single point of a slab in our DFT code, 3 runs (28 to 148 atoms): 18 to 203 s each on 16 vCPUs (AMD EPYC)."]}